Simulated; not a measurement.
{"formula": "Ti5NbRh4", "space_group": "P4/mmm", "property": "plasma frequency and Fermi velocity", "method": {"name": "r²SCAN", "program": "The DFT code and BoltzTraP2 26.3.1", "known_error": "In our tests on 28 metals, its plasma frequencies missed the measured ones by 13% in the median and were mostly too high, most of all in the magnets Fe and FeSn, at 1.7 and 2.6 times the measured."}, "notes": ["BoltzTraP2 interpolated the bands from 2189 irreducible k-points. The sums over the Fermi surface are at 300 K, without spin–orbit coupling. The plasma frequency is Drude's, unscreened. All electrons are taken to have one mean free path λ, which isn't calculated. Correlations that make electrons heavier are left out."], "values": {"plasma_frequency_eV": 4.2, "rms_fermi_velocity_1e5_m_per_s": 3.35, "resistivity_times_mean_free_path_1e-16_ohm_m2": 9.9, "lowest_plasma_frequency_eV": 2.02, "highest_plasma_frequency_eV": 4.94, "resistivity_times_mean_free_path_along_best_axis_1e-16_ohm_m2": 7.18, "resistivity_times_mean_free_path_along_worst_axis_1e-16_ohm_m2": 40.6}, "structure": {"cell": {"a": 3.138, "c": 15.463}, "sites": [["Ti", "1a", 0, 0, 0], ["Ti", "2g", 0, 0, 0.1946], ["Ti", "2g", 0, 0, 0.3926], ["Nb", "1d", 0.5, 0.5, 0.5], ["Rh", "2h", 0.5, 0.5, 0.0968], ["Rh", "2h", 0.5, 0.5, 0.2886]], "relaxed_in": "r²SCAN", "starting_structure": "a guess, made by putting other elements into a known structure and scaling its cell"}, "ground_state": {"method": "r²SCAN", "program": "dft", "energy_above_hull_meV_per_atom": 50, "magnetic_order": "none"}, "notes_on_the_results": {"notes": ["The plasma frequency is 4.94 eV in the ab plane and 2.02 along c, with a root mean square of 4.20. On their own k-mesh, these sums have 0.91 states per eV and atom at the Fermi level.", "The resistivity times λ is 7.18 × 10⁻¹⁶ Ω m² in the ab plane and 40.6 along c, with a harmonic mean of 9.90."]}, "run_times": {"this_property": ["r²SCAN single point with band energies (10 atoms, 324 k-points, bands at 63 k-points): 11 s on 4 vCPUs (AMD EPYC).", "r²SCAN single point with band energies, 9 runs (10 atoms, 324 k-points): from 9 s (bands at 144 k-points) to 20 s (bands at 1,094 k-points) on 16 vCPUs, summing to 2.4 min.", "BoltzTraP2, band interpolation and Boltzmann transport, 5 runs (10 atoms): from 3 s (10 bands, 63 irreducible k-points) to 45 s (11 bands, 2,189 irreducible k-points) on 4 vCPUs (AMD EPYC), summing to 65 s.", "Together these used 44 vCPU-minutes."]}}